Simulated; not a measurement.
{"title": "Ordered monolayers of R–SO₃H (R = dodecyl) on bare Ir(111)", "method": "Plane-wave PAW DFT in VASP 6.6.1, at 0 K with no vibrations. rev-vdW-DF2 relaxed the structures, and r²SCAN+rVV10, optB88-vdW and BEEF-vdW are single points on those. The three vdW-DFs use VASP's recommended PAW datasets at 500 eV, and r²SCAN+rVV10 harder ones at 600 eV. The single points have real-space projectors, a dipole correction and on a metal a finer mesh of k-points than the relaxations. Smearing is Gaussian, of 0.15 eV on a metal and otherwise 0.03, and energies are extrapolated to none. At each density, rigid molecules with extended chains were packed from random starts, the learned potential PET-MAD-S with D3 relaxed and varied the best of those, and DFT relaxed the lowest few. The free molecule is the lowest of up to four conformers, with its chain extended.", "known_errors": "This kind of calculation missed our marks against measured monolayers, each of which was compared at its measured density, or else at the one with the lowest energy per molecule. For 33 layers the change of work function was off by 0.5 to 0.6 eV (69 to 87%, by the functional), mostly too negative, which is about as poor as guessing one value. Only 8 of those were measured from a clean face, and there rev-vdW-DF2 was off by 0.4 eV (56%). The tilts of 22 were off by 23° (109%), mostly too large. The thicknesses of 13 were off by 18%, and the densities of 18 by 19%, both mostly too small. The energies are unchecked. A second, harder search of 55 random layers found a packing over 0.1 eV lower for 3 of them, by up to 0.3 eV (16%). It moved their changes of work function, which depend strongly on the packing, by about 0.14 eV (12%) on average, and by up to 1.6 eV. Finer k-points moved 16 layers' energies by at most 0.02 eV (0.3% on average). The layer is a perfect crystal with at most three molecules in its cell, on a flat face. So small a cell can space the heads unevenly, which overstates a layer's crowding. A real layer has disordered chains, domains and pinholes, and may rebuild the face, as thiolates do on Cu, Ag and Au by binding adatoms. The search started from the stated form of the head, with acidic protons free to move, so another form may be lower. No barrier to forming the layer, or to its falling apart, was calculated. The energies leave out the entropy that a gas loses on binding, and any solvent, so they don't by themselves say which density forms. ", "face": {"name": "bare Ir(111)", "made": "The slab was cut from the bulk crystal, with 4 atomic layers. The lowest 2 are held at the bulk's places. It keeps the lattice constants of r²SCAN+rVV10, and was relaxed again in each layer's own cell."}, "molecule": {"formula": "C₁₂H₂₆O₃S", "smiles": "OS(=O)(=O)CCCCCCCCCCCC", "R": "dodecyl"}, "equation": "R–SO₃H → RSO₃* + ½ H₂", "notation": "* marks what is on the face, and a negative energy is downhill from the clean face and the gas. A tilt is from the face's normal, and the thickness runs from the clean face's highest atom to each molecule's highest, both other than H, and is averaged over the cell's molecules. The change of work function is that of the vacuum level over the face, against that under the slab.", "layers": [{"molecules_per_nm²": 5.24, "area_per_molecule_Å²": 19.1, "molecules_in_the_cell": 1, "k_points": "10×10", "energy_of_the_equation_per_molecule_eV": {"rev-vdW-DF2": -1.69, "r²SCAN+rVV10": -2.01, "optB88-vdW": -2.17}, "energy_per_area_in_rev-vdW-DF2_eV_per_nm²": -8.8, "change_of_work_function_eV": {"rev-vdW-DF2": -3.49, "r²SCAN+rVV10": -3.49, "optB88-vdW": -3.43, "BEEF-vdW": -3.28}, "work_function_of_the_clean_slab_eV": {"rev-vdW-DF2": 5.79, "r²SCAN+rVV10": 5.64, "optB88-vdW": 5.77, "BEEF-vdW": 5.72}, "tilt_of_each_tail_degrees": [25], "thickness_Å": 16.8, "gauche_bonds_within_the_cell's_tails": 0, "each_molecule's_bonds_to_the_face_Å": ["O–Ir 2.20, O–Ir 2.20, O–Ir 2.44"], "packings_relaxed_with_the_potential": 61, "DFT's_other_packings_above_it_eV_per_molecule": [0.0, 0.01]}, {"molecules_per_nm²": 4.49, "area_per_molecule_Å²": 22.3, "molecules_in_the_cell": 2, "k_points": "5×9", "energy_of_the_equation_per_molecule_eV": {"rev-vdW-DF2": -1.86, "r²SCAN+rVV10": -2.14, "optB88-vdW": -2.37}, "energy_per_area_in_rev-vdW-DF2_eV_per_nm²": -8.4, "change_of_work_function_eV": {"rev-vdW-DF2": -1.99, "r²SCAN+rVV10": -1.96, "optB88-vdW": -1.93, "BEEF-vdW": -1.8}, "work_function_of_the_clean_slab_eV": {"rev-vdW-DF2": 5.78, "r²SCAN+rVV10": 5.64, "optB88-vdW": 5.77, "BEEF-vdW": 5.72}, "tilt_of_each_tail_degrees": [37, 39], "thickness_Å": 15.2, "gauche_bonds_within_the_cell's_tails": 0, "each_molecule's_bonds_to_the_face_Å": ["O–Ir 2.12, O–Ir 2.19", "O–Ir 2.11, O–Ir 2.25, O–Ir 2.49"], "packings_relaxed_with_the_potential": 80, "DFT's_other_packings_above_it_eV_per_molecule": [0.02, 0.07]}, {"molecules_per_nm²": 3.93, "area_per_molecule_Å²": 25.5, "molecules_in_the_cell": 1, "k_points": "8×9", "energy_of_the_equation_per_molecule_eV": {"rev-vdW-DF2": -1.9, "r²SCAN+rVV10": -2.13, "optB88-vdW": -2.4}, "energy_per_area_in_rev-vdW-DF2_eV_per_nm²": -7.5, "change_of_work_function_eV": {"rev-vdW-DF2": -0.44, "r²SCAN+rVV10": -0.37, "optB88-vdW": -0.38, "BEEF-vdW": -0.26}, "work_function_of_the_clean_slab_eV": {"rev-vdW-DF2": 5.78, "r²SCAN+rVV10": 5.63, "optB88-vdW": 5.77, "BEEF-vdW": 5.71}, "tilt_of_each_tail_degrees": [45], "thickness_Å": 13.9, "gauche_bonds_within_the_cell's_tails": 0, "each_molecule's_bonds_to_the_face_Å": ["O–Ir 2.12, O–Ir 2.15"], "packings_relaxed_with_the_potential": 80, "DFT's_other_packings_above_it_eV_per_molecule": [0.08, 0.14]}], "between_the_densities": {"molecules_per_nm²_with_the_lowest_energy_per_molecule": {"rev-vdW-DF2": 3.93, "r²SCAN+rVV10": 4.49, "optB88-vdW": 3.93, "BEEF-vdW": 3.93}, "one_density_is_within_0.05_eV_of_the_lowest_in_every_method": true, "energy_of_each_added_molecule_eV": {"from 3.93 to 4.49 per nm²": {"rev-vdW-DF2": -1.6, "r²SCAN+rVV10": -2.2, "optB88-vdW": -2.1, "BEEF-vdW": -0.8}, "from 4.49 to 5.24 per nm²": {"rev-vdW-DF2": -0.6, "r²SCAN+rVV10": -1.2, "optB88-vdW": -1.0, "BEEF-vdW": 1.2}}, "note": "An added molecule's energy is a small difference between two layers, which magnifies their errors several times."}, "structure_of_one_layer": {"molecules_per_nm²": 4.49, "cell_Å": [[-9.488, -2.348, 0.0], [0.0, -4.695, 0.0], [0.0, 0.0, 42.0]], "atoms_Å": ["Ir -2.71 -3.13 1.00 held", "Ir -1.36 -3.91 3.21 held", "Ir 0.00 -4.69 5.43", "Ir -8.13 -3.13 7.63", "Ir 0.00 -3.13 1.00 held", "Ir -8.13 -6.26 3.21 held", "Ir -6.78 -2.34 5.43", "Ir -5.43 -3.14 7.57", "Ir -1.36 -0.78 1.00 held", "Ir 0.00 -1.57 3.21 held", "Ir -8.14 -4.69 5.43", "Ir -6.76 -5.49 7.61", "Ir -6.78 -5.48 1.00 held", "Ir -5.42 -1.57 3.21 held", "Ir -4.06 -2.35 5.42", "Ir -2.71 -3.12 7.67", "Ir -8.13 -3.13 1.00 held", "Ir -6.78 -3.91 3.21 held", "Ir -5.42 -4.70 5.43", "Ir -4.06 -5.48 7.64", "Ir -5.42 -3.13 1.00 held", "Ir -4.07 -3.91 3.21 held", "Ir -2.72 -4.69 5.45", "Ir -1.34 -0.78 7.58", "Ir -4.07 -5.48 1.00 held", "Ir -2.71 -1.57 3.21 held", "Ir -1.35 -2.35 5.44", "Ir -0.02 -3.14 7.65", "O -4.10 -0.85 9.76", "S -3.49 -1.90 10.64", "O -2.75 -2.94 9.85", "O -4.43 -2.47 11.58", "C -2.27 -0.99 11.59", "C -1.81 -1.76 12.83", "C -0.85 -0.93 13.68", "C -0.36 -1.68 14.92", "C 0.65 -0.88 15.75", "C 1.21 -1.64 16.95", "C 2.20 -0.82 17.77", "C 2.82 -1.60 18.93", "C 3.78 -0.75 19.78", "C 4.40 -1.52 20.95", "C 5.36 -0.67 21.78", "C 5.99 -1.44 22.94", "H -1.44 -0.74 10.89", "H -2.79 -0.05 11.86", "H -1.34 -2.71 12.51", "H -2.70 -2.03 13.43", "H -1.36 0.00 13.99", "H 0.02 -0.62 13.07", "H -1.23 -1.95 15.56", "H 0.10 -2.64 14.62", "H 0.17 0.06 16.10", "H 1.48 -0.56 15.09", "H 1.71 -2.56 16.59", "H 0.38 -1.97 17.60", "H 1.69 0.08 18.17", "H 3.00 -0.44 17.11", "H 2.02 -2.00 19.57", "H 3.36 -2.48 18.53", "H 3.24 0.13 20.16", "H 4.59 -0.36 19.13", "H 3.59 -1.90 21.60", "H 4.93 -2.41 20.57", "H 6.15 -0.27 21.12", "H 4.81 0.21 22.18", "H 6.56 -2.31 22.57", "H 6.68 -0.80 23.52", "H 5.22 -1.81 23.64", "O -6.84 -5.50 9.73", "S -8.05 -4.85 10.32", "O -9.32 -5.51 9.90", "O -8.08 -3.39 10.11", "C -7.81 -5.25 12.04", "C -6.60 -4.52 12.63", "C -6.09 -5.23 13.89", "C -4.99 -4.44 14.61", "C -4.40 -5.19 15.80", "C -3.40 -4.36 16.62", "C -2.81 -5.12 17.80", "C -1.85 -4.29 18.66", "C -1.25 -5.07 19.82", "C -0.31 -4.25 20.70", "C 0.33 -5.06 21.83", "C 1.26 -4.23 22.71", "H -8.75 -5.02 12.56", "H -7.67 -6.34 12.01", "H -6.87 -3.48 12.86", "H -5.79 -4.48 11.88", "H -5.70 -6.22 13.60", "H -6.93 -5.40 14.59", "H -4.19 -4.18 13.88", "H -5.41 -3.47 14.96", "H -3.90 -6.11 15.44", "H -5.22 -5.53 16.46", "H -3.91 -3.44 16.98", "H -2.58 -4.01 15.96", "H -2.29 -6.02 17.44", "H -3.64 -5.49 18.44", "H -1.04 -3.90 18.02", "H -2.39 -3.40 19.05", "H -0.70 -5.95 19.43", "H -2.07 -5.48 20.45", "H 0.49 -3.81 20.08", "H -0.86 -3.39 21.13", "H -0.47 -5.51 22.46", "H 0.88 -5.91 21.40", "H 0.72 -3.40 23.20", "H 1.72 -4.84 23.50", "H 2.08 -3.79 22.11"]}, "run_times": ["rev-vdW-DF2 relaxation of a molecule in VASP, with the learned potential PET-MAD-S choosing the steps, 3 runs (42 atoms): 428 to 532 s each on 32 vCPUs (AMD EPYC, Intel Xeon).", "single points of a molecule in VASP, in rev-vdW-DF2, optB88-vdW, BEEF-vdW (42 atoms): 502 s on 32 vCPUs (AMD EPYC).", "single points of a molecule in VASP, in r²SCAN+rVV10 (42 atoms): 347 s on 32 vCPUs (AMD EPYC).", "rev-vdW-DF2 relaxation of a molecule in VASP, with the learned potential PET-MAD-S choosing the steps (2 atoms): 160 s on 8 vCPUs (AMD EPYC).", "single points of a molecule in VASP, in rev-vdW-DF2, optB88-vdW, BEEF-vdW (2 atoms): 206 s on 8 vCPUs (AMD EPYC).", "single points of a molecule in VASP, in r²SCAN+rVV10 (2 atoms): 183 s on 8 vCPUs (AMD EPYC).", "search over packings with the learned potential PET-MAD-S and D3, 2 runs (53 to 57 atoms): 265 s each on 16 vCPUs (AMD EPYC, Intel Xeon).", "rev-vdW-DF2 relaxation in VASP, with the learned potential PET-MAD-S choosing the steps, 9 runs (53 to 110 atoms): 657 to 5,183 s each on 32 vCPUs (AMD EPYC, Intel Xeon).", "rev-vdW-DF2 relaxation in VASP, with the learned potential PET-MAD-S choosing the steps, 7 runs (12 to 28 atoms): 453 to 2,113 s each on 16 vCPUs (AMD EPYC, Intel Xeon).", "single points in VASP, in rev-vdW-DF2, optB88-vdW, BEEF-vdW, 4 runs (53 to 110 atoms): 1,531 to 4,112 s each on 32 vCPUs (AMD EPYC, Intel Xeon).", "single points in VASP, in r²SCAN+rVV10, 6 runs (12 to 110 atoms): 1,293 to 10,455 s each on 32 vCPUs (AMD EPYC, Intel Xeon).", "single points in VASP, in rev-vdW-DF2, with spin, 3 runs (53 to 110 atoms): 635 to 1,588 s each on 32 vCPUs (AMD EPYC, Intel Xeon).", "single points in VASP, in rev-vdW-DF2, optB88-vdW, BEEF-vdW, 4 runs (12 to 28 atoms): 1,481 to 3,554 s each on 16 vCPUs (AMD EPYC).", "search over packings with the learned potential PET-MAD-S and D3 (110 atoms): 479 s on 32 vCPUs (Intel Xeon)."]}